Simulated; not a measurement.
{"formula": "ZrV3S6", "space_group": "P6_322", "property": "Bader charges", "method": {"name": "r²SCAN, with Bader's analysis of the density", "program": "our DFT code", "known_error": "In our tests on over 100 crystals, our DFT code's and VASP's mean charges of an element differed by 0.01 e in the median, and by about 0.3 e at most, in perchlorates, where our DFT code's match a calculation with all the electrons."}, "notes": ["A Bader charge is not an oxidation state: in a salt it's usually smaller, and in an alloy it also counts how the atoms share the space.", "Our own script averages the atoms' charges, and gives any maximum of the density on a bond between two like atoms of a non-metal or metalloid to those atoms.", "Electrons between the atoms, as in an electride, count as an atom's unless the density has a maximum there.", "The remaining notes are on the crystal's structure and ground state.", "Without a U, r²SCAN can turn an insulating sulfide or selenide with moments into a metal, as r²SCAN did GaV₄S₈ in our tests, though most such metals had no gap in HSE06 either.", "r²SCAN can give a metal moments that are too large, or that the real one lacks, and can choose the wrong order."], "values": {"mean_charges_e": {"Zr": 2.1, "V": 1.4, "S": -1.05}, "mean_basin_volumes_Å3": {"Zr": 12.9, "V": 9.9, "S": 23.1}}, "structure": {"cell": {"a": 5.767, "c": 12.587}, "sites": [["Zr", "2c", "1/3", "2/3", 0.25], ["V", "2a", 0, 0, 0], ["V", "4f", "1/3", "2/3", 0.5008], ["S", "12i", -0.0001, 0.3338, 0.1166]], "relaxed_in": "r²SCAN", "starting_structure": "a guess, made by putting other elements into a known structure and scaling its cell"}, "ground_state": {"method": "r²SCAN", "program": "our DFT code", "energy_above_hull_meV_per_atom": 166, "magnetic_order": "ferrimagnetic"}, "run_times": {"this_property": ["Our DFT code, r²SCAN single point with Bader charges (20 atoms, 400 k-points, spin-polarised): 93 s on 16 vCPUs (AMD EPYC)."]}}